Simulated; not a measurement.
{"formula": "K6EuBr8", "space_group": "Fm-3m", "property": "magnetic ground state among collinear orders", "method": {"name": "r²SCAN+rVV10", "program": "dft", "known_error": "On compounds whose moments are Eu's in our tests, it told rightly whether a magnet has a net moment or is an antiferromagnet in 40 of 65, gave a net moment to 25 of the 51 antiferromagnets, and gave moments to all 6 that have no magnetic order. Its competing phases and elements may have used any of our builds. Put on one zero, their energies agreed within 0.13 meV per atom in nine of ten, but about one magnetic run in fifty ended in another state."}, "notes": ["The moments are spins alone, and a site's is that within a sphere whose radius is about 0.4 of its atom's shortest bond.", "r²SCAN can make the volume of a compound of divalent Eu 5% too small.", "r²SCAN puts europium's filled 4f states too high, so the real gap may be much wider than r²SCAN's."], "caution": "Some of these results are doubtful; see the notes after them.", "values": {"magnetic_order": "ferromagnetic", "kind_of_order_is_decided_in_this_method": false, "net_moment_μB_per_formula_unit": 7.0, "magnetisation_T": 0.15, "site_moments_μB": {"Eu": 6.9}}, "structure": {"cell": {"a": 13.056}, "sites": [["K", "24d", 0, 0.25, 0.25], ["Eu", "4a", 0, 0, 0], ["Br", "8c", 0.25, 0.25, 0.25], ["Br", "24e", 0.2312, 0, 0]], "relaxed_in": "r²SCAN+rVV10", "starting_structure": "a guess, made by putting other elements into another crystal's structure, and relaxing or resizing it with learned potentials"}, "ground_state": {"method": "r²SCAN+rVV10", "program": "dft", "energy_above_hull_meV_per_atom": 18}, "notes_on_the_results": {"notes": ["The magnetic order is undecided, since the lowest states are too close to rank with confidence. One of them has opposed spins and no net moment, and the values are for another. The spins lie 9.2 Å or more apart and hardly couple, so they would be paramagnetic at all but the lowest temperatures.", "This is the lowest state found from three collinear starts. With the full k-points, and relaxed only where that promised a gain, the best other state, in which the share of Eu–Eu pairs that are opposed is half at 9.23 Å, lies within 0.1 meV per Eu of it."]}}